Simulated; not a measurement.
{"property": "local vibrational modes of a defect", "host": "β-Ga₂O₃", "formula": "Ga2O3", "defect": "Be on a site of Ga paired with C on a site of O", "symbol": "Be_Ga–C_O", "charge": "+3", "space_group_of_the_host": "C2/m", "series": ["Local modes of C on a site of O paired with another defect, in β-Ga₂O₃", "Local modes of Be_Ga–C_O in β-Ga₂O₃, by charge", "Local modes of Be_Ga–C_O(+3) across hosts"], "method": "Every value is calculated by DFT, and not measured, in the plane-wave PAW program VASP 6.6.1, and is in the meta-GGA r²SCAN unless it's under another method's name. The cell has 80 sites, on the lattice of r²SCAN in our DFT code, with one mean-value k-point, a cutoff of 500 eV and the PAW files Be, C_GW_new, Ga_d_GW and O_GW_new. Its charge has a uniform background, and its forces no correction for that. Each run began with a rough one in PBEsol, from neutral atoms, whose mismatch in charge can set off a BRMIX warning there. The form and spin that it starts from were the lowest at this charge in HSE06, in a search of many sites, shapes and spins in our DFT code, on an earlier build, in which this charge is stable for some Fermi levels. That leaves out states whose carrier spreads into the host's bands. Such a search misses a lower form in about 4% of cases. r²SCAN relaxed that start, and moved each light atom (C#1 and Be#2) by ±0.02 Å along three axes. The other force constants began as the perfect supercell's in r²SCAN, with guessed springs for new bonds. Those that a local mode needs were then calculated, by further moves along it, until at least 95% of it lay along calculated moves. That analysis is by our own code. To compare methods, the screened hybrid HSE06 and the GGAs PBEsol and RPBE were each set to relax the defect in that cell, and to move it there along the highest of those modes, up to three (only the highest of a degenerate set), allowing for a small change in their shape. All keep that one lattice. Each method's own would change its values. There is no dispersion term, spin–orbit coupling, temperature or zero-point expansion of the lattice.", "lab_check": "For modes of heavier atoms, r²SCAN passed a check against 45 measured lines in semiconductors, with none in an oxide. It found no mode for one. Its harmonic values of the rest were 2.0% off on average and 9% at worst, and its changes between defects in one host were 8% off, with the right sign in 269 of the 270 that were over 3%. HSE06 was about 2% off, and PBEsol and RPBE 3 to 4% too low. Over both H and heavier atoms, 45 isotope shifts were 4.6% off. Most of the measured lines were read in abstracts, reviews and tables, and no mode in a gap of the host's bands was among them.", "known_error": "In 95 defects in oxides, nitrides and other crystals with wide gaps, a cell of about twice this size changed local modes by 0.5% on average and 2.6% at most, but for one that relaxed otherwise. A 2×2×2 k-mesh changed those of about 120 defects by 0.2% on average and 3% at most. Harder PAW files at 950 eV changed 115 defects' modes by 0.5% on average and 7% at most. Moving every atom changed three defects' by at most 0.2%. A mode near a band's edge can count as local in one cell and not in another, and one can be missed if it's weakly localised, above all in a gap, or if it lies mostly on a displaced neighbour. Under 1,000 cm⁻¹ HSE06's values, which come from its forces, are now and then rough. ", "definitions": "A local mode here lies outside the perfect crystal's phonon bands (over 1% above their top, or in a gap and 2.5% clear of them), and has at least 30% of its kinetic energy on the light atoms and their neighbours. The defect's other atoms may have modes of their own, which are given apart, and only where they were calculated and lie over 2% above the bands. The point group is that of the atoms within about 3 Å of the defect, to 0.05 Å. Modes that it makes degenerate are given as one, at their mean, since the cell's shape and its k-points can split them, and can lower the point group too. Wavenumbers are harmonic unless they're called anharmonic, and are for each element's commonest isotope. Whether a mode shows in infrared absorption or Raman scattering isn't calculated. A light atom's force constants and own wavenumbers are with every other atom held, along its three principal axes, and aren't lines of a spectrum. Its quartiles are those of the wavenumbers among which its kinetic energy along that axis is shared once all atoms move. Inside the host's bands these are rough, since they rest mostly on the perfect crystal's force constants, and are no sharp lines. A small v is a vacancy.", "structure_in_r²SCAN": {"shape": "One C lies between the sites, with 2 O at 1.29 Å and 1 Ga at 2.06 Å. One Be lies between the sites, with 4 O at 1.56 to 1.78 Å and 2 Ga at 2.53 to 2.54 Å. A 6-fold site of Ga is empty, 1.58 Å from the C and 1.33 Å from the Be. A 4-fold site of O is empty, 1.81 Å from the C and 2.85 Å from the Be. The two empty sites are 2.01 Å apart. Those two atoms are 2.91 Å apart. Of the host's other atoms, these have drawn apart: O–Ga from 1.94 to 2.61 Å and Ga–O from 1.94 to 2.66 Å.", "point_group": "C1, but within 0.15 Å of Cs", "atoms_Å": {"C#1": "0.000 0.000 0.000", "Be#2": "-2.171 0.030 1.932", "O#3": "-0.498 1.127 -0.369", "O#4": "-0.507 -1.129 -0.356", "O#5": "-3.015 0.041 0.620", "O#6": "-1.409 1.474 2.386", "O#7": "-1.401 -1.416 2.382", "O#8": "-3.447 0.029 3.177", "Ga#9": "2.036 -0.005 0.304", "Ga#10": "-2.718 1.632 3.810", "Ga#11": "-2.748 -1.597 3.797"}, "largest_force_left_eV/Å": 0.009}, "electrons_in_r²SCAN": {"net_spin_μB": 0, "least_gap_within_one_spin_at_the_k_point_eV": 3.59, "energies_of_other_net_spins_above_it_unrelaxed_eV": {"2 μB": 3.39}}, "top_of_the_host's_phonon_bands_in_r²SCAN": "809 cm⁻¹, from the force constants of a perfect cell of 170 sites. Those lack the long-range field of the longest longitudinal optical waves, which may lie higher, or in a gap. Without that field a gap among the optical bands can also close, and a mode in it then isn't listed.", "local_modes": [{"r²SCAN_wavenumber_cm⁻¹": 1355, "degeneracy": 1, "lies": "67% above the host's phonon bands", "motion": "C#1 moves to and fro between O#3 and O#4, lengthening one distance as it shortens the other: an asymmetric stretch.", "shares_of_its_kinetic_energy": {"C#1": 0.68, "O#3": 0.17, "O#4": 0.13}, "moves_for_a_longest_of_1": {"C#1": "0.03 -1.00 0.03", "O#3": "-0.17 0.38 -0.13", "O#4": "0.15 0.34 0.10"}, "changes_of_bonds_with_those_moves": {"C#1–O#3": 1.34, "C#1–O#4": -1.24}, "isotopes_in_r²SCAN": [{"change": "¹³C in place of ¹²C at C#1", "wavenumber_cm⁻¹": 1319, "shift_cm⁻¹": -36.1}], "by_method_cm⁻¹": {"r²SCAN": 1355, "HSE06": 1418, "PBEsol": 1371, "RPBE": 1338}, "methods'_range_as_%_of_their_mean": 5.8}, {"r²SCAN_wavenumber_cm⁻¹": 1266, "degeneracy": 1, "lies": "57% above the host's phonon bands", "shares_of_its_kinetic_energy": {"C#1": 0.54, "O#4": 0.24, "O#3": 0.2}, "moves_for_a_longest_of_1": {"C#1": "0.80 0.06 0.59", "O#3": "-0.26 0.40 -0.23", "O#4": "-0.28 -0.45 -0.24"}, "changes_of_bonds_with_those_moves": {"C#1–O#3": 0.95, "C#1–O#4": 1.1, "C#1–Ga#9": -0.91}, "isotopes_in_r²SCAN": [{"change": "¹³C in place of ¹²C at C#1", "wavenumber_cm⁻¹": 1240, "shift_cm⁻¹": -26.4}], "by_method_cm⁻¹": {"r²SCAN": 1266, "HSE06": 1323, "PBEsol": 1244, "RPBE": 1228}, "methods'_range_as_%_of_their_mean": 7.5}, {"r²SCAN_wavenumber_cm⁻¹": 903, "degeneracy": 1, "lies": "12% above the host's phonon bands", "motion": "It mainly stretches O#5–Be#2.", "shares_of_its_kinetic_energy": {"Be#2": 0.63, "O#5": 0.28}, "moves_for_a_longest_of_1": {"Be#2": "0.50 0.01 0.87", "O#5": "-0.30 0.00 -0.40", "O#6": "-0.03 0.02 -0.05", "O#7": "-0.03 -0.02 -0.05", "O#8": "-0.07 0.00 -0.02"}, "changes_of_bonds_with_those_moves": {"Be#2–O#5": 1.49, "Be#2–O#6": -0.48, "Be#2–O#7": -0.46, "Be#2–O#8": -0.21, "Be#2–Ga#10": -0.56, "Be#2–Ga#11": -0.54}, "isotopes_in_r²SCAN": [{"change": "¹⁸O in place of ¹⁶O at O#5", "wavenumber_cm⁻¹": 889, "shift_cm⁻¹": -13.2}], "by_method_cm⁻¹": {"r²SCAN": 903, "HSE06": 905, "PBEsol": 885, "RPBE": 904}, "methods'_range_as_%_of_their_mean": 2.2}], "light_atoms_in_r²SCAN": [{"atom": "C#1", "neighbours_Å": {"O#3": 1.286, "O#4": 1.288, "Ga#9": 2.059}, "principal_axes": [{"axis": "-0.02 1.00 -0.02", "force_constant_eV/Å²": 56.4, "own_wavenumber_cm⁻¹": 1131, "quartiles_cm⁻¹": [340, 1350, 1350]}, {"axis": "0.81 0.03 0.58", "force_constant_eV/Å²": 45.9, "own_wavenumber_cm⁻¹": 1020, "quartiles_cm⁻¹": [750, 1270, 1270]}, {"axis": "0.58 -0.01 -0.81", "force_constant_eV/Å²": 11.9, "own_wavenumber_cm⁻¹": 520, "quartiles_cm⁻¹": [420, 570, 570]}]}, {"atom": "Be#2", "neighbours_Å": {"O#5": 1.56, "O#6": 1.695, "O#7": 1.698, "O#8": 1.782, "Ga#10": 2.528, "Ga#11": 2.541}, "principal_axes": [{"axis": "0.49 0.01 0.87", "force_constant_eV/Å²": 20.5, "own_wavenumber_cm⁻¹": 787, "quartiles_cm⁻¹": [610, 900, 900]}, {"axis": "0.01 1.00 -0.02", "force_constant_eV/Å²": 12.9, "own_wavenumber_cm⁻¹": 624, "quartiles_cm⁻¹": [580, 610, 690]}, {"axis": "0.87 -0.01 -0.49", "force_constant_eV/Å²": 7.89, "own_wavenumber_cm⁻¹": 488, "quartiles_cm⁻¹": [430, 460, 520]}]}], "bonds_by_method_Å": {"mean from C#1 to O#3 and O#4": {"r²SCAN": 1.287, "HSE06": 1.279, "PBEsol": 1.289, "RPBE": 1.295}, "Be#2–O#5": {"r²SCAN": 1.56, "HSE06": 1.564, "PBEsol": 1.572, "RPBE": 1.567}}, "host_crystal": {"primitive_cell_Å": ["0.0000 3.0398 0.0000", "-1.3888 0.0000 5.6410", "6.1283 -1.5199 0.0022"], "supercell_matrices": {"80 sites": [[-1, 1, -1], [2, 0, -1], [-3, -1, -1]]}}, "run_times": ["r²SCAN relaxation, force constants and local modes, in VASP, in the small cell (80 atoms): 8,111 s on 16 vCPUs (AMD EPYC).", "HSE06 relaxation and displacements, in VASP, in the small cell (80 atoms): 4,852 s on 32 vCPUs (AMD EPYC).", "PBEsol relaxation and displacements, in VASP, in the small cell (80 atoms): 658 s on 16 vCPUs (Intel Xeon).", "RPBE relaxation and displacements, in VASP, in the small cell (80 atoms): 542 s on 16 vCPUs (AMD EPYC).", "r²SCAN single point at another spin, in VASP, in the small cell (80 atoms): 234 s on 16 vCPUs (Intel Xeon)."]}